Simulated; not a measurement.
{"property": "energy of slip along a plane", "host": "SiC", "host_structure": "zinc-blende", "slip": "slip by 1/2[1 -1 0] on (1 1 1), in the shuffle set", "condition": "−3% of normal strain", "series": ["The slip by 1/2[1 -1 0] on (1 1 1), in the shuffle set in zinc-blende SiC, by normal strain"], "definition": "It's the generalised stacking-fault energy: the excess over the perfect crystal, for each unit of area, as the crystal above a plane slips on that below. Its highest value is the unstable fault energy, and isn't a dislocation's Peierls barrier. On the straight path the atoms and the cell relax only along the normal. Its second half mirrors its first. On the free path they also relax sideways, at right angles to the vector. No atom relaxes along the vector, and the plane keeps its smallest cell, so a lower route may exist. The strain lies along the normal, with the plane's lattice held. Every functional's energy is at r²SCAN's constant normal stress, and counts the work done against that, which is most of the strain's effect, so their agreement on it says little.", "method": "r²SCAN, with plane waves and PAW, in a leaning periodic cell of 18 atoms with no vacuum, and one slip plane in its 22 Å. The learned potential PET-MAD mapped 121 shifts, up to 1.1 Å to either side of the straight path, in the unstrained neutral crystal. Its lowest route gave the free path's starts. The plane waves faded out smoothly about a cutoff of 390 eV, with Gaussian smearing of 0.05 eV, and energies are taken to zero width. It was relaxed on 9×9×1 (generalised) k-points, and its energy is on 15×15×1 (generalised). The DFT code's search for lower electronic states ran on each final structure, and included magnetic ones. HSE06, PBEsol and LDA repeated the highest points as single points on r²SCAN's structures, at 390, 390 and 390 eV. The structures were scaled by 1.000 for PBEsol and 0.994 for LDA, which brings the pure host to that functional's own volume. HSE06 took the coarser mesh, and its energies add r²SCAN's change from that to the finer one. There is no spin–orbit coupling, and no vibration or temperature. Neighbours are listed out to 2.30 Å, or to 1.22 times the nearest one's distance if that is more.", "known_errors": "The energy of slip hasn't been checked against measurements. Cells half as long again moved six curves' tops by 0.3% on average. A search on a wider grid, with about four times the points, found no lower unbroken path for any of 20 curves drawn at random. The effect of strain or of carriers hasn't been checked against measurements.", "geometry_r2SCAN": {"vector_in_the_printed_cells_ang": [1.54, -2.668, 0.0], "its_length_ang": 3.08, "gap_between_the_atomic_planes_ang": 1.846}, "straight_path": {"highest_energy_mJ_per_m2": {"r2SCAN": 4310, "HSE06": 4357, "PBEsol": 3835, "LDA": 3958}, "agreement": "The methods agree on the sign. They span 522, or 13% of their mean size.", "its_share_of_the_vector": 0.5, "steepest_slope_r2SCAN_GPa": 45.74, "curve_r2SCAN": {"share_of_the_vector": [0.083, 0.167, 0.25, 0.333, 0.417, 0.5], "energy_mJ_per_m2": [220, 867, 1872, 3029, 3960, 4310], "restoring_stress_GPa": [17.07, 32.95, 44.08, 43.47, 26.55, 0.0], "expansion_along_the_normal_ang": [0.0, 0.01, 0.02, 0.04, 0.06, 0.06], "gap_on_the_mesh_eV": [1.81, 1.55, 1.29, 1.11, 1.19, 1.38], "shortest_distance_across_the_plane_ang": ["Si–C 1.86", "Si–C 1.90", "Si–C 1.97", "Si–C 2.08", "Si–C 2.24", "Si–C 2.40"]}, "at_the_highest_point_r2SCAN": {"on_the_coarser_mesh_mJ_per_m2": 4310, "nearest_inequivalent_atoms": [{"element": "Si", "height_ang": -3.42, "neighbours_ang": "1 C at 1.852, 3 C at 1.874", "bader_charge_e": 2.91}, {"element": "C", "height_ang": -1.57, "neighbours_ang": "1 Si at 1.852, 3 Si at 1.892", "bader_charge_e": -2.85}, {"element": "Si", "height_ang": -0.92, "neighbours_ang": "3 C at 1.892", "bader_charge_e": 2.62}, {"element": "C", "height_ang": 0.92, "neighbours_ang": "3 Si at 1.879", "bader_charge_e": -2.68}, {"element": "Si", "height_ang": 1.53, "neighbours_ang": "1 C at 1.851, 3 C at 1.879", "bader_charge_e": 2.9}, {"element": "C", "height_ang": 3.38, "neighbours_ang": "1 Si at 1.851, 3 Si at 1.874", "bader_charge_e": -2.91}], "cell_ang": [[3.08, 0.0, 0.0], [1.54, 2.668, 0.0], [-0.77, 1.334, 22.023]], "atoms_ang": ["C 1.540 0.889 0.885", "Si 3.080 1.779 1.478", "C 3.080 1.779 3.325", "Si 1.540 2.668 3.918", "C 1.540 2.668 5.765", "Si 1.540 0.889 6.355", "C 1.540 0.889 8.207", "Si 3.080 1.779 8.852", "C 2.310 3.112 10.693", "Si 2.310 1.334 11.299", "C 2.310 1.334 13.150", "Si 0.770 2.223 13.741", "C 0.770 2.223 15.589", "Si 2.310 3.112 16.181", "C 2.310 3.112 18.028", "Si 2.310 1.334 18.621", "C 2.310 1.334 20.468", "Si 0.770 2.223 21.061"]}}, "free_path": {"highest_energy_mJ_per_m2": {"r2SCAN": 3840, "HSE06": 3831, "PBEsol": 3331, "LDA": 3444}, "agreement": "The methods agree on the sign. They span 509, or 14% of their mean size.", "its_share_of_the_vector": 0.5, "curve_r2SCAN": {"share_of_the_vector": [0.083, 0.167, 0.25, 0.333, 0.417, 0.5, 0.583, 0.667, 0.75, 0.833, 0.917], "energy_mJ_per_m2": [218, 842, 1766, 2778, 3556, 3840, 3556, 2778, 1766, 842, 218], "restoring_stress_GPa": [16.8, 31.11, 39.57, 37.06, 21.71, 0.0, -21.71, -37.06, -39.57, -31.11, -16.8], "expansion_along_the_normal_ang": [0.0, 0.0, 0.0, -0.01, -0.01, 0.0, -0.01, -0.01, 0.0, 0.0, 0.0], "move_to_the_side_ang": [-0.02, -0.09, -0.19, -0.3, -0.4, -0.44, -0.4, -0.3, -0.19, -0.09, -0.02], "gap_on_the_mesh_eV": [1.81, 1.57, 1.34, 1.28, 1.48, 1.49, 1.48, 1.28, 1.34, 1.57, 1.81], "shortest_distance_across_the_plane_ang": ["Si–C 1.86", "Si–C 1.89", "Si–C 1.96", "Si–C 2.06", "Si–C 2.21", "Si–C 2.38", "Si–C 2.21", "Si–C 2.06", "Si–C 1.96", "Si–C 1.89", "Si–C 1.86"]}, "at_the_highest_point_r2SCAN": {"on_the_coarser_mesh_mJ_per_m2": 3840, "nearest_inequivalent_atoms": [{"element": "Si", "height_ang": -3.37, "neighbours_ang": "1 C at 1.848, 3 C at 1.875", "bader_charge_e": 2.91}, {"element": "C", "height_ang": -1.52, "neighbours_ang": "2 Si at 1.849, 2 Si at 1.908", "bader_charge_e": -2.86}, {"element": "Si", "height_ang": -0.89, "neighbours_ang": "1 C at 1.851, 2 C at 1.908", "bader_charge_e": 2.68}, {"element": "C", "height_ang": 0.89, "neighbours_ang": "1 Si at 1.865, 2 Si at 1.892", "bader_charge_e": -2.72}, {"element": "Si", "height_ang": 1.51, "neighbours_ang": "1 C at 1.847, 1 C at 1.865, 2 C at 1.892", "bader_charge_e": 2.9}, {"element": "C", "height_ang": 3.35, "neighbours_ang": "1 Si at 1.847, 3 Si at 1.875", "bader_charge_e": -2.91}], "cell_ang": [[3.08, 0.0, 0.0], [1.54, 2.668, 0.0], [-1.153, 1.113, 21.954]], "atoms_ang": ["C 1.554 0.897 0.923", "Si 3.094 1.787 1.517", "C 3.094 1.786 3.363", "Si 1.554 2.676 3.956", "C 1.556 2.677 5.803", "Si 1.558 0.899 6.395", "C 1.516 0.875 8.242", "Si 3.022 1.745 8.877", "C 1.936 2.896 10.652", "Si 1.919 1.108 11.271", "C 1.942 1.121 13.119", "Si 0.401 2.010 13.712", "C 0.401 2.010 15.558", "Si 1.941 2.899 16.152", "C 1.941 2.899 17.998", "Si 1.941 1.121 18.591", "C 1.941 1.121 20.437", "Si 0.401 2.010 21.031"]}}, "perfect_crystal_r2SCAN": {"space_group": "F-43m (216)", "unstrained_cell_to_which_the_indices_refer": {"a_ang": 4.356, "b_ang": 4.356, "c_ang": 4.356, "alpha": 90.0, "beta": 90.0, "gamma": 90.0}, "bulk_modulus_at_fixed_shape_and_sites_GPa": 227, "unstrained_gap_eV": 1.72, "stress_xx_yy_zz_GPa_tension_positive": [-1.9, -1.9, -18.4], "atoms": [{"element": "C", "neighbours_ang": "1 Si at 1.846, 3 Si at 1.875", "bader_charge_e": -2.92}, {"element": "Si", "neighbours_ang": "1 C at 1.846, 3 C at 1.875", "bader_charge_e": 2.92}]}, "run_times": ["r²SCAN relaxation of the perfect crystal, in the DFT code (2 atoms): 8 s on 8 vCPUs (AMD EPYC).", "a search of paths of slip on the learned potential PET-MAD (10 atoms): 26 s on 16 vCPUs (Intel Xeon).", "r²SCAN single points of the perfect crystal, in the DFT code (18 atoms): 16 s on 8 vCPUs (AMD EPYC).", "r²SCAN relaxations and single points along a slip, in the DFT code, 3 runs (18 atoms): 80 to 591 s each on 16 vCPUs (Intel Xeon).", "HSE06 single points on r²SCAN's structures, in the DFT code (18 atoms): 357 s on 16 vCPUs (Intel Xeon).", "PBEsol search for the perfect crystal's volume, in the DFT code (2 atoms): 3 s on 8 vCPUs (AMD EPYC).", "PBEsol single points on r²SCAN's structures, in the DFT code (18 atoms): 118 s on 16 vCPUs (Intel Xeon).", "LDA search for the perfect crystal's volume, in the DFT code (2 atoms): 4 s on 8 vCPUs (AMD EPYC).", "LDA single points on r²SCAN's structures, in the DFT code (18 atoms): 98 s on 16 vCPUs (Intel Xeon)."]}